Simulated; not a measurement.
{"material": "I4/m Ba₂CaWO₆(112) on R3m BaTiO₃(11-20)", "family": "junctions of semiconductors and insulators", "design": {"substrate": "BaTiO3 R3m", "film": "Ba2CaWO6", "fit": 1}, "method": "One abrupt interface between two stoichiometric slabs in vacuum, at 0 K, with the film strained to the substrate. Indices are on the axes of each space group's standard setting. Each crystal was relaxed beforehand in r²SCAN+rVV10 in VASP. The learned potential PET-MAD ranked its faces and endings, and with D3 chose the arrangement, and but for magnetic metals and some other magnets set the film's thinning and inner displacements and each slab's far face, which DFT holds as they are. r²SCAN+rVV10 in our DFT code (PAW, 480 eV, dipole correction) relaxed up to 6 Å on each side of the interface, and the same atoms of each slab alone, for up to three pairs of endings. The values are those of the pair with the highest work of separation less the cost of its two cuts, which is the potential's less what the bare slabs gain in DFT. Band edges are those of the unstrained bulk crystals in HSE06, plus any spin–orbit shift from r²SCAN in VASP, lined up by the atoms' potentials in each slab's middle, and followed to the interface along any field there.", "check_against_measurements": {"summary": "The valence offsets were compared with published measurements on 103 pairs, whatever face was measured, and the conduction offsets on 40, many of them derived from measured gaps. They were 0.91 and 0.93 eV off (root mean square). Half of the valence offsets were within 0.38 eV, but 19 missed by over 1 eV, and the worst by 3.9 eV. Sorted afterwards, those with a face that is said to be made neutral by a partly filled plane, or with a warning of a field, did no better than predicting no change, and those with a gap of over 6 eV were about 1.2 eV off. The work and the dipole are unchecked. About a fifth of the library was added after this comparison: most of its magnets, ordered alloys and semimetals, every crystal of over 24 atoms, and those with Pr, Nd or a noble gas.", "properties": {"valence offset": {"bar": "missed, with a mean error in a change of 0.92 eV, against a bar of 0.35 and 1.76 for predicting no change", "least_change_taken_as_resolved": "0.95 eV"}, "conduction offset": {"bar": "missed, with a mean error in a change of 0.70 eV, against a bar of 0.35 and 1.42 for predicting no change", "least_change_taken_as_resolved": "0.95 eV"}}}, "known_limit": "Our DFT code often warns that a k-mesh, which is shifted off Γ, lacks the crystal's symmetry. For 107 bulk crystals with that warning, the HSE06 gaps were within 0.1 eV of VASP's. Its effect on the slabs is untested.", "warnings": ["Nothing tests how far the two crystals would react in time, or whether this interface could be grown. Other faces, endings or oxygen contents can give very different values."], "caution": "Some of these results are doubtful; see the notes after them.", "substrate": {"formula": "BaTiO3", "space_group": "R3m", "lattice_lengths_A": [5.654, 5.654, 6.944], "face": "(11-20)", "cells_in_the_ending": 1, "outer_planes_before_relaxing": "O, BaTiO at 1.4 Å, O₂ at 2.8 Å (the cut goes through a plane of O₂, and leaves it partly filled, with O)", "on_the_relaxed_bare_face": "each element's outermost atom lies at a depth of 0.0 Å for O, 1.0 Å for Ba and 1.2 Å for Ti", "hse06_gap_eV": 3.67, "r2scan_rvv10_gap_without_spin_orbit_coupling_eV": 2.6, "spin_orbit_coupling_included": true, "bare_ionisation_energy_eV": 7.01, "bare_electron_affinity_eV": 3.35}, "film": {"formula": "Ba2CaWO6", "space_group": "I4/m", "lattice_lengths_A": [5.925, 5.925, 8.382], "face": "(112)", "cells_in_the_ending": 1, "outer_planes_before_relaxing": "O₂, Ba₂CaWO₂ at 1.6 Å, O₄ at 3.1 Å (the cut goes through a plane of O₄, and leaves it partly filled, with O₂)", "on_the_relaxed_bare_face": "each element's outermost atom lies at a depth of 0.0 Å for O, 0.9 Å for Ca, 1.0 Å for Ba and 1.3 Å for W", "note": "The lattice lengths are the unstrained crystal's, and the bare levels the strained film's.", "hse06_gap_eV": 4.25, "r2scan_rvv10_gap_without_spin_orbit_coupling_eV": 3.27, "spin_orbit_coupling_included": true, "bare_ionisation_energy_eV": 7.4, "bare_electron_affinity_eV": 3.15}, "fit": "1 cell of Ba₂CaWO₆(112) on 2 of BaTiO₃(11-20), with [11-1] along [1-102], in 45.3 Å² and 140 atoms; the film is strained by −4.3% and −4.6% in the plane and +3.6% along its normal", "values": {"valence_offset_eV": -0.21, "conduction_offset_eV": 0.37, "work_of_separation_J_per_m2": 2.84, "shortest_distance_across_A": 1.85, "interface_dipole_eV": 0.17, "alignment": "straddling (type I), with the lower conduction edge in BaTiO₃ and the higher valence edge in BaTiO₃"}, "standard_errors": {"work_of_separation_J_per_m2": 0.05, "valence_offset_eV": 0.02, "conduction_offset_eV": 0.02, "interface_dipole_eV": 0.4, "shortest_distance_across_A": 0.12}, "definitions": {"valence_offset_eV": "The film's valence edge less the substrate's.", "conduction_offset_eV": "The film's conduction edge less the substrate's.", "work_of_separation_J_per_m2": "The energy to part the interface into two relaxed slabs, with the film still strained.", "shortest_distance_across_A": "The shortest distance between an atom of the substrate and one of the film.", "interface_dipole_eV": "How far joining raises the film's levels against the substrate's, from where a common vacuum level puts them.", "standard_errors": "Rough allowances for tied endings, a field in a slab, charge in r²SCAN's bands or a semimetal's gap on the k-mesh. They aren't statistical, and leave out the method's own error."}, "search": ["the learned potential PET-MAD, with D3's dispersion, relaxed 32 placings of 2 pairs of endings, and has a work of separation of 2.89 J/m² for this one", "BaTiO₃ ends, before relaxing and in one cell of its face, in O, BaTiO at 1.4 Å, O₂ at 2.8 Å (the cut goes through a plane of O₂, and leaves it partly filled, with O)", "Ba₂CaWO₆ ends, before relaxing and in one cell of its face, in O₂, Ba₂CaWO₂ at 1.6 Å, O₄ at 3.1 Å (the cut goes through a plane of O₄, and leaves it partly filled, with O₂)"], "other_endings": ["in the same DFT with Ba₂CaWO₆ ending in O₂, Ba₂CaWO₂ at 1.4 Å, O₄ at 2.8 Å (the cut goes through a plane of O₄, and leaves it partly filled, with O₂), which ranks 0.06 J/m² behind: valence offset −0.24 eV, conduction offset +0.34 eV, dipole −0.62 eV and work of separation 2.73 J/m², with a bare ionisation energy of 6.63 eV for Ba₂CaWO₆ and O–Ti nearest across (its joined cell's furthest atom, of O, moved 2.77 Å; less sure, for a rearranged joined cell and the start of a reaction or of mixing)", "another pair of endings ties with the first, in this ranking or in the potential's alone, so its values could have come first"], "bonding": "shortest distance across 1.85 Å (O–Ti, the film's atom first); contacts within 1.17 times their covalent radii and 0.7 Å of both atoms' shortest: O–Ti 4.4 per nm² at 1.85–2.08 Å, W–O 2.2 per nm² at 1.95 Å, Ca–O 2.2 per nm² at 2.23 Å, O–Ba 4.4 per nm² at 2.74–3.06 Å, Ba–O 8.8 per nm² at 2.80–2.91 Å", "structure": {"cell_A": [[0.015, 5.664, 0.0], [-8.003, 0.0, 0.0], [0.0, 0.0, 53.76]], "symbols": "O Ba Ti O O O Ba Ti O O O Ba Ti O O O Ba Ti O O O Ba Ti O O O Ba Ti O O O Ba Ti O O O Ba Ti O O O Ba Ti O O O Ba Ti O O O Ba Ti O O O Ba Ti O O O Ba Ti O O O Ba Ti O O O O O Ba Ba Ca W O O O O O O Ba Ba Ca W O O O O O O Ba Ba Ca W O O O O O O Ba Ba Ca W O O O O O O Ba Ba Ca W O O O O O O Ba Ba Ca W O O O O O O Ba Ba Ca W O O O", "substrate_atoms": 70, "positions_from_the_learned_potential_A": [[-2.03, 4.23, 6.56], [-0.0, 5.64, 7.59], [-2.0, 3.03, 7.81], [-0.04, 2.67, 7.73], [-2.03, 4.16, 9.22], [-2.04, 1.24, 9.07], [0.0, 2.82, 10.59], [-1.94, 0.08, 10.53], [-0.06, 5.61, 10.53], [-2.04, 1.34, 11.95], [-2.03, 4.17, 11.99], [0.01, 5.66, 13.38], [-1.95, 2.89, 13.38], [-0.06, 2.77, 13.38], [-2.03, 4.17, 14.78], [-2.04, 1.34, 14.81], [0.0, 2.83, 16.21], [-1.96, 0.05, 16.21], [-0.05, 5.6, 16.21], [-2.04, 1.34, 17.6], [-2.03, 4.17, 17.64], [0.01, 5.66, 19.04], [-1.95, 2.89, 19.04], [-0.06, 2.77, 19.04], [-2.04, 4.17, 20.4], [-2.04, 1.34, 20.44], [-0.02, 2.82, 21.86], [-1.94, 0.02, 21.89], [-0.03, 5.61, 21.85], [-2.03, 1.34, 23.22], [-2.03, 4.22, 23.22], [-0.02, 5.63, 24.68], [-1.95, 2.8, 24.75], [-0.01, 2.78, 24.73], [-2.09, 4.1, 26.02], [-6.03, 4.23, 6.56], [-4.01, 5.64, 7.59], [-6.0, 3.03, 7.81], [-4.04, 2.67, 7.73], [-6.03, 4.16, 9.22], [-6.05, 1.24, 9.07], [-4.0, 2.82, 10.59], [-5.95, 0.08, 10.53], [-4.06, 5.61, 10.53], [-6.04, 1.34, 11.95], [-6.03, 4.17, 11.99], [-3.99, 5.66, 13.38], [-5.96, 2.89, 13.38], [-4.06, 2.77, 13.38], [-6.03, 4.17, 14.78], [-6.04, 1.34, 14.81], [-4.0, 2.83, 16.21], [-5.96, 0.05, 16.21], [-4.05, 5.6, 16.21], [-6.04, 1.34, 17.6], [-6.03, 4.17, 17.64], [-3.99, 5.66, 19.04], [-5.96, 2.89, 19.04], [-4.06, 2.77, 19.04], [-6.03, 4.17, 20.44], [-6.04, 1.34, 20.48], [-3.96, 2.82, 21.85], [-5.96, 0.06, 21.84], [-4.09, 5.61, 21.87], [-6.06, 1.34, 23.3], [-6.04, 4.17, 23.33], [-3.96, 5.63, 24.68], [-5.96, 2.85, 24.62], [-4.1, 2.76, 24.66], [-5.98, 1.31, 26.23], [-1.99, 3.44, 47.2], [-6.17, 1.34, 47.11], [-4.28, 5.38, 46.4], [-0.11, 2.71, 45.99], [-4.0, 2.71, 46.21], [-2.06, 5.38, 46.27], [-6.02, 0.05, 45.84], [-7.86, 5.45, 45.92], [-5.85, 1.06, 44.36], [-5.94, 4.02, 44.94], [-2.21, 1.42, 44.39], [-2.21, 4.15, 44.27], [-0.19, 2.74, 43.2], [-3.95, 5.58, 42.82], [-0.1, 5.58, 42.92], [-6.05, 2.81, 42.96], [-2.06, 2.75, 43.02], [-3.91, 2.73, 42.68], [-1.91, 4.09, 41.59], [-1.88, 1.41, 41.6], [-6.17, 4.26, 41.27], [-6.21, 1.27, 41.25], [-4.18, 5.62, 40.12], [-0.04, 2.76, 39.87], [-4.04, 2.76, 39.92], [-2.04, 5.59, 39.89], [-6.04, 5.59, 39.89], [-7.9, 5.57, 39.66], [-5.92, 1.26, 38.52], [-5.88, 4.24, 38.53], [-2.18, 1.43, 38.2], [-2.2, 4.1, 38.19], [-0.18, 2.79, 37.06], [-4.04, 5.59, 36.8], [-0.03, 5.59, 36.85], [-6.05, 2.76, 36.82], [-2.04, 2.76, 36.82], [-3.91, 2.74, 36.59], [-1.91, 4.09, 35.45], [-1.88, 1.41, 35.46], [-6.17, 4.26, 35.13], [-6.21, 1.27, 35.12], [-4.18, 5.62, 33.99], [-0.04, 2.76, 33.73], [-4.04, 2.76, 33.78], [-2.04, 5.59, 33.75], [-6.04, 5.59, 33.75], [-7.9, 5.57, 33.52], [-5.92, 1.26, 32.38], [-5.88, 4.25, 32.39], [-2.18, 1.43, 32.06], [-2.2, 4.11, 32.05], [-0.16, 2.78, 30.95], [-4.02, 5.59, 30.66], [-0.03, 5.59, 30.74], [-6.03, 2.77, 30.68], [-2.03, 2.77, 30.69], [-3.89, 2.73, 30.42], [-1.88, 4.11, 29.34], [-1.86, 1.42, 29.34], [-6.13, 4.26, 28.96], [-6.16, 1.25, 28.98], [-4.17, 5.57, 27.71], [-0.05, 2.78, 27.56], [-4.0, 2.78, 27.57], [-2.01, 5.61, 27.66], [-6.04, 5.62, 27.63], [-7.88, 5.55, 27.42], [-5.96, 4.17, 26.19], [-2.07, 1.46, 26.01]], "relaxed_positions_A": [[-2.03, 4.23, 6.56], [-0.0, 5.64, 7.59], [-2.0, 3.03, 7.81], [-0.04, 2.67, 7.73], [-2.03, 4.16, 9.22], [-2.04, 1.24, 9.07], [0.0, 2.82, 10.59], [-1.94, 0.08, 10.53], [-0.06, 5.61, 10.53], [-2.04, 1.34, 11.95], [-2.03, 4.17, 11.99], [0.01, 5.66, 13.38], [-1.95, 2.89, 13.38], [-0.06, 2.77, 13.38], [-2.03, 4.17, 14.78], [-2.04, 1.34, 14.81], [0.0, 2.83, 16.21], [-1.96, 0.05, 16.21], [-0.05, 5.6, 16.21], [-2.04, 1.34, 17.6], [-2.03, 4.17, 17.64], [0.01, 5.66, 19.04], [-1.95, 2.89, 19.04], [-0.06, 2.77, 19.04], [-2.04, 4.18, 20.41], [-2.04, 1.34, 20.45], [-0.03, 2.82, 21.86], [-1.94, 0.01, 21.89], [-0.03, 5.61, 21.85], [-2.03, 1.34, 23.22], [-2.03, 4.22, 23.22], [-0.03, 5.63, 24.68], [-1.96, 2.8, 24.75], [-0.01, 2.78, 24.73], [-2.09, 4.1, 26.02], [-6.03, 4.23, 6.56], [-4.01, 5.64, 7.59], [-6.0, 3.03, 7.81], [-4.04, 2.67, 7.73], [-6.03, 4.16, 9.22], [-6.05, 1.24, 9.07], [-4.0, 2.82, 10.59], [-5.95, 0.08, 10.53], [-4.06, 5.61, 10.53], [-6.04, 1.34, 11.95], [-6.03, 4.17, 11.99], [-3.99, 5.66, 13.38], [-5.96, 2.89, 13.38], [-4.06, 2.77, 13.38], [-6.03, 4.17, 14.78], [-6.04, 1.34, 14.81], [-4.0, 2.83, 16.21], [-5.96, 0.05, 16.21], [-4.05, 5.6, 16.21], [-6.04, 1.34, 17.6], [-6.03, 4.17, 17.64], [-3.99, 5.66, 19.04], [-5.96, 2.89, 19.04], [-4.06, 2.77, 19.04], [-6.03, 4.17, 20.45], [-6.04, 1.34, 20.49], [-3.96, 2.82, 21.85], [-5.96, 0.04, 21.83], [-4.09, 5.61, 21.87], [-6.06, 1.35, 23.31], [-6.04, 4.18, 23.34], [-3.96, 5.63, 24.68], [-5.96, 2.83, 24.61], [-4.1, 2.77, 24.66], [-5.98, 1.32, 26.24], [-1.99, 3.44, 47.21], [-6.17, 1.34, 47.12], [-4.28, 5.38, 46.41], [-0.11, 2.71, 46.0], [-4.0, 2.71, 46.22], [-2.06, 5.38, 46.27], [-6.03, 0.05, 45.85], [-7.86, 5.45, 45.93], [-5.86, 1.06, 44.37], [-5.94, 4.02, 44.95], [-2.21, 1.42, 44.4], [-2.21, 4.15, 44.28], [-0.19, 2.74, 43.21], [-3.96, 5.58, 42.82], [-0.1, 5.58, 42.93], [-6.05, 2.81, 42.97], [-2.06, 2.75, 43.02], [-3.92, 2.73, 42.69], [-1.92, 4.09, 41.59], [-1.89, 1.41, 41.61], [-6.17, 4.26, 41.28], [-6.21, 1.27, 41.26], [-4.18, 5.62, 40.13], [-0.05, 2.76, 39.88], [-4.04, 2.76, 39.93], [-2.04, 5.59, 39.9], [-6.04, 5.59, 39.9], [-7.91, 5.57, 39.66], [-5.93, 1.26, 38.52], [-5.88, 4.25, 38.54], [-2.18, 1.43, 38.21], [-2.2, 4.1, 38.19], [-0.18, 2.79, 37.06], [-4.04, 5.59, 36.81], [-0.04, 5.59, 36.86], [-6.05, 2.76, 36.83], [-2.05, 2.76, 36.83], [-3.91, 2.74, 36.6], [-1.92, 4.09, 35.46], [-1.89, 1.41, 35.47], [-6.17, 4.26, 35.14], [-6.21, 1.27, 35.13], [-4.18, 5.62, 34.0], [-0.05, 2.76, 33.74], [-4.04, 2.76, 33.79], [-2.04, 5.59, 33.76], [-6.04, 5.59, 33.76], [-7.91, 5.57, 33.53], [-5.93, 1.26, 32.39], [-5.88, 4.25, 32.4], [-2.18, 1.43, 32.07], [-2.2, 4.11, 32.06], [-0.16, 2.78, 30.98], [-4.02, 5.59, 30.66], [-0.02, 5.59, 30.75], [-6.03, 2.77, 30.68], [-2.03, 2.77, 30.69], [-3.89, 2.74, 30.42], [-1.87, 4.12, 29.35], [-1.84, 1.42, 29.36], [-6.14, 4.26, 28.97], [-6.17, 1.25, 28.98], [-4.17, 5.58, 27.74], [-0.05, 2.78, 27.56], [-4.0, 2.78, 27.57], [-2.01, 5.61, 27.66], [-6.04, 5.61, 27.63], [-7.89, 5.56, 27.42], [-5.96, 4.17, 26.2], [-2.08, 1.46, 26.01]], "largest_force_eV_per_A": 0.029}, "notes_on_the_results": {"warnings": ["BaTiO₃'s bare levels, and so the dipole, are those of its partly filled plane, and may be far from a real surface's. So may the line-up, where the crystals hardly bond.", "In the slab of Ba₂CaWO₆, the elements' potentials have shifted from the bulk's by amounts that differ by 0.44 eV, and their mean places its edges.", "Ba₂CaWO₆'s bare levels, and so the dipole, are those of its partly filled plane, and may be far from a real surface's. So may the line-up, where the crystals hardly bond.", "The joined cell has rearranged, moving an atom of O in BaTiO₃ by 2.9 Å, and another search could end elsewhere."]}, "run_times": ["structure search with the learned potential PET-MAD and D3 (140 atoms): 547 s on 16 vCPUs (AMD EPYC).", "r²SCAN+rVV10 potentials and edges of a bulk crystal in our DFT code, 2 runs (5 to 10 atoms): 8 to 16 s each on 16 vCPUs (Intel Xeon).", "HSE06 band edges of a bulk crystal in our DFT code, 2 runs (5 to 10 atoms): 6 to 11 s each on 16 vCPUs (AMD EPYC).", "r²SCAN+rVV10 relaxation of a slab in our DFT code, 5 runs (70 to 140 atoms): 60 to 348 s each on 16 vCPUs (AMD EPYC, Intel Xeon).", "r²SCAN+rVV10 single point of a slab in our DFT code, 5 runs (70 to 140 atoms): 52 to 245 s each on 16 vCPUs (AMD EPYC, Intel Xeon)."]}